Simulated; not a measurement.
{"material": "P-3m1 SrMg₂N₂(0001) on Fd-3m ZnRh₂O₄(111)", "family": "junctions of semiconductors and insulators", "design": {"substrate": "ZnRh2O4", "film": "SrMg2N2", "fit": 1}, "method": "One abrupt interface between two stoichiometric slabs in vacuum, at 0 K, with the film strained to the substrate. Indices are on the axes of each space group's standard setting. Each crystal was relaxed beforehand in r²SCAN+rVV10 in VASP. The learned potential PET-MAD ranked its faces and endings, and with D3 chose the arrangement, and but for magnetic metals and some other magnets set the film's thinning and inner displacements and each slab's far face, which DFT holds as they are. r²SCAN+rVV10 in our DFT code (PAW, 480 eV, dipole correction) relaxed up to 6 Å on each side of the interface, and the same atoms of each slab alone, for up to three pairs of endings. The values are those of the pair with the highest work of separation less the cost of its two cuts, which is the potential's less what the bare slabs gain in DFT. Band edges are those of the unstrained bulk crystals in HSE06, plus any spin–orbit shift from r²SCAN in VASP, lined up by the atoms' potentials in each slab's middle, and followed to the interface along any field there.", "check_against_measurements": {"summary": "The valence offsets were compared with published measurements on 103 pairs, whatever face was measured, and the conduction offsets on 40, many of them derived from measured gaps. They were 0.91 and 0.93 eV off (root mean square). Half of the valence offsets were within 0.38 eV, but 19 missed by over 1 eV, and the worst by 3.9 eV. Sorted afterwards, those with a face that is said to be made neutral by a partly filled plane, or with a warning of a field, did no better than predicting no change, and those with a gap of over 6 eV were about 1.2 eV off. The work and the dipole are unchecked. About a fifth of the library was added after this comparison: most of its magnets, ordered alloys and semimetals, every crystal of over 24 atoms, and those with Pr, Nd or a noble gas.", "properties": {"valence offset": {"bar": "missed, with a mean error in a change of 0.92 eV, against a bar of 0.35 and 1.76 for predicting no change", "least_change_taken_as_resolved": "0.95 eV"}, "conduction offset": {"bar": "missed, with a mean error in a change of 0.70 eV, against a bar of 0.35 and 1.42 for predicting no change", "least_change_taken_as_resolved": "0.95 eV"}}}, "known_limit": "Our DFT code often warns that a k-mesh, which is shifted off Γ, lacks the crystal's symmetry. For 107 bulk crystals with that warning, the HSE06 gaps were within 0.1 eV of VASP's. Its effect on the slabs is untested.", "warnings": ["Nothing tests how far the two crystals would react in time, or whether this interface could be grown. Other faces, endings or oxygen contents can give very different values."], "caution": "Some of these results are doubtful; see the notes after them.", "substrate": {"formula": "ZnRh2O4", "space_group": "Fd-3m", "lattice_lengths_A": [8.506, 8.506, 8.506], "face": "(111)", "cells_in_the_ending": 2, "outer_planes_before_relaxing": "Rh, Zn₂ at 0.6 Å, O₈ at 1.3 Å, Rh₆ at 2.5 Å", "on_the_relaxed_bare_face": "each element's outermost atom lies at a depth of 0.0 Å for Rh, 1.2 Å for Zn and 1.3 Å for O", "hse06_gap_eV": 2.93, "r2scan_rvv10_gap_without_spin_orbit_coupling_eV": 1.38, "spin_orbit_coupling_included": true, "bare_ionisation_energy_eV": 5.46, "bare_electron_affinity_eV": 2.53}, "film": {"formula": "SrMg2N2", "space_group": "P-3m1", "lattice_lengths_A": [3.603, 3.603, 6.334], "face": "(0001)", "cells_in_the_ending": 1, "outer_planes_before_relaxing": "Mg, N at 0.6 Å, Sr at 2.3 Å", "on_the_relaxed_bare_face": "each element's outermost atom lies at a depth of 0.0 Å for Mg, 0.6 Å for N and 2.4 Å for Sr", "note": "The lattice lengths are the unstrained crystal's, and the bare levels the strained film's.", "hse06_gap_eV": 2.95, "r2scan_rvv10_gap_without_spin_orbit_coupling_eV": 2.42, "spin_orbit_coupling_included": true, "bare_ionisation_energy_eV": 3.61, "bare_electron_affinity_eV": 0.66}, "fit": "6 cells of SrMg₂N₂(0001) on 2 of ZnRh₂O₄(111), with [1-100] along [1-10], in 62.7 Å² and 230 atoms; the film is strained by −3.6% and −3.6% in the plane and +2.3% along its normal", "values": {"valence_offset_eV": 1.61, "conduction_offset_eV": 1.62, "work_of_separation_J_per_m2": 2.53, "shortest_distance_across_A": 2.01, "interface_dipole_eV": -0.24, "alignment": "staggered (type II), with the lower conduction edge in ZnRh₂O₄ and the higher valence edge in SrMg₂N₂"}, "standard_errors": {"valence_offset_eV": 0.09, "conduction_offset_eV": 0.09, "interface_dipole_eV": 0.09}, "definitions": {"valence_offset_eV": "The film's valence edge less the substrate's.", "conduction_offset_eV": "The film's conduction edge less the substrate's.", "work_of_separation_J_per_m2": "The energy to part the interface into two relaxed slabs, with the film still strained.", "shortest_distance_across_A": "The shortest distance between an atom of the substrate and one of the film.", "interface_dipole_eV": "How far joining raises the film's levels against the substrate's, from where a common vacuum level puts them.", "standard_errors": "Rough allowances for tied endings, a field in a slab, charge in r²SCAN's bands or a semimetal's gap on the k-mesh. They aren't statistical, and leave out the method's own error."}, "search": ["the learned potential PET-MAD, with D3's dispersion, relaxed 32 placings, and has a work of separation of 2.72 J/m² for this one", "ZnRh₂O₄(111) is made neutral by a partly filled outer plane, and ends, before relaxing and in 2 cells of its face, in Rh, Zn₂ at 0.6 Å, O₈ at 1.3 Å, Rh₆ at 2.5 Å", "SrMg₂N₂ ends, before relaxing and in one cell of its face, in Mg, N at 0.6 Å, Sr at 2.3 Å"], "other_endings": [], "bonding": "shortest distance across 2.01 Å (Mg–O, the film's atom first); contacts within 1.17 times their covalent radii and 0.7 Å of both atoms' shortest: Mg–O 12.8 per nm² at 2.01–2.36 Å, N–Rh 4.8 per nm² at 2.11–2.24 Å, Mg–Rh 4.8 per nm² at 2.48–2.64 Å, Mg–Zn 4.8 per nm² at 2.59–2.91 Å", "structure": {"cell_A": [[-3.007, 5.209, 0.0], [-9.021, -5.209, 0.0], [0.0, 0.0, 57.6]], "symbols": "Rh Zn Zn O O O O O O O O Rh Rh Rh Rh Rh Rh O O O O O O O O Zn Zn Rh Rh Zn Zn O O O O O O O O Rh Rh Rh Rh Rh Rh O O O O O O O O Zn Zn Rh Rh Zn Zn O O O O O O O O Rh Rh Rh Rh Rh Rh O O O O O O O O Zn Zn Rh Rh Zn Zn O O O O O O O O Rh Rh Rh Rh Rh Rh O O O O O O O O Zn Zn Rh Rh Zn Zn O O O O O O O O Rh Rh Rh Rh Rh Rh O O O O O O O O Zn Zn Rh Mg N Sr N Mg Mg N Sr N Mg Mg N Sr N Mg Mg N Sr N Mg Mg N Sr N Mg Mg N Sr N Mg Mg N Sr N Mg Mg N Sr N Mg Mg N Sr N Mg Mg N Sr N Mg Mg N Sr N Mg Mg N Sr N Mg Mg N Sr N Mg Mg N Sr N Mg Mg N Sr N Mg Mg N Sr N Mg Mg N Sr N Mg Mg N Sr N Mg", "substrate_atoms": 140, "positions_from_the_learned_potential_A": [[-3.06, 5.18, 7.25], [-6.09, 3.43, 8.46], [-8.98, -1.71, 8.39], [-10.67, -0.81, 8.51], [-4.39, 4.41, 8.55], [-9.04, -3.63, 8.51], [-4.62, -0.79, 8.64], [-7.41, -0.81, 8.64], [-6.0, 1.6, 8.64], [-9.02, 1.73, 8.72], [-3.0, 1.74, 8.72], [-7.51, 0.86, 9.71], [-10.52, 0.87, 9.72], [-6.01, -1.73, 9.71], [-1.51, 0.87, 9.73], [-4.52, 0.86, 9.72], [-3.01, 3.46, 9.73], [-3.01, 5.21, 10.84], [-6.01, -0.0, 10.85], [-7.41, -2.7, 10.91], [-7.63, 2.54, 10.92], [-9.05, 0.14, 10.91], [-4.38, 2.55, 10.92], [-1.63, 2.53, 10.91], [-2.98, 0.14, 10.92], [-6.02, 3.47, 11.58], [-9.01, -1.73, 11.59], [-9.02, 1.74, 12.18], [-3.01, 1.73, 12.19], [-0.0, -0.0, 12.8], [-6.01, 0.0, 12.8], [-7.63, 0.94, 13.46], [-10.41, 0.94, 13.46], [-6.01, -1.87, 13.46], [-1.62, 0.94, 13.46], [-4.39, 0.94, 13.46], [-3.01, 3.34, 13.46], [-6.01, 3.47, 13.56], [-9.02, -1.74, 13.56], [-4.51, 2.6, 14.64], [-7.52, 2.6, 14.64], [-3.01, 0.0, 14.64], [-7.52, -2.6, 14.64], [-1.5, 2.6, 14.64], [-9.02, 0.0, 14.64], [-9.02, 1.74, 15.73], [-3.01, 1.74, 15.73], [-4.39, -0.94, 15.82], [-4.63, 4.27, 15.82], [-6.01, 1.87, 15.82], [-10.41, -0.94, 15.82], [-7.63, -0.94, 15.82], [-9.02, -3.34, 15.82], [-0.0, -0.0, 16.48], [-6.01, 0.0, 16.48], [-6.01, 3.47, 17.1], [-9.02, -1.74, 17.1], [-9.02, 1.74, 17.71], [-3.01, 1.74, 17.71], [-4.63, 2.67, 18.37], [-7.4, 2.67, 18.37], [-3.01, -0.13, 18.37], [-7.63, -2.54, 18.37], [-10.41, -2.54, 18.37], [-9.02, -0.13, 18.37], [-0.0, -0.0, 18.47], [-6.01, 0.0, 18.47], [-10.53, -0.87, 19.55], [-4.51, 4.34, 19.55], [-9.02, -3.47, 19.55], [-4.51, -0.87, 19.55], [-7.52, -0.87, 19.55], [-6.01, 1.74, 19.55], [-6.01, 3.47, 20.64], [-9.02, -1.74, 20.64], [-1.39, 0.8, 20.73], [-10.64, 0.8, 20.73], [-3.01, 3.61, 20.73], [-7.4, 0.8, 20.73], [-4.63, 0.8, 20.73], [-6.01, -1.6, 20.73], [-9.02, 1.74, 21.39], [-3.01, 1.74, 21.39], [-0.0, -0.0, 22.01], [-6.01, 0.0, 22.01], [-6.01, 3.47, 22.62], [-9.02, -1.74, 22.62], [-10.64, -0.8, 23.28], [-4.39, 4.41, 23.28], [-9.02, -3.61, 23.28], [-4.63, -0.8, 23.28], [-7.4, -0.8, 23.28], [-6.01, 1.6, 23.28], [-9.02, 1.74, 23.38], [-3.01, 1.74, 23.38], [-7.52, 0.87, 24.46], [-10.53, 0.87, 24.46], [-6.01, -1.74, 24.46], [-1.5, 0.87, 24.46], [-4.51, 0.87, 24.46], [-3.01, 3.47, 24.46], [-0.0, -0.0, 25.55], [-6.01, 0.0, 25.55], [-7.4, -2.67, 25.64], [-4.63, -2.67, 25.64], [-9.02, 0.13, 25.64], [-4.39, 2.54, 25.64], [-1.62, 2.54, 25.64], [-3.01, 0.13, 25.64], [-6.01, 3.47, 26.3], [-9.02, -1.74, 26.29], [-9.02, 1.74, 26.92], [-3.01, 1.74, 26.93], [-9.03, -5.19, 27.45], [-6.01, -0.01, 27.45], [-7.58, 0.97, 28.2], [-10.38, 0.87, 28.23], [-6.07, -1.87, 28.23], [-1.6, 0.99, 28.24], [-4.4, 0.9, 28.24], [-3.04, 3.37, 28.22], [-3.0, -1.73, 28.32], [-9.0, -1.75, 28.31], [-4.53, 2.6, 29.4], [-4.51, -2.56, 29.4], [-2.98, 0.0, 29.41], [-7.53, -2.66, 29.4], [-10.53, -2.55, 29.39], [-8.93, -0.01, 29.38], [-9.01, 1.73, 30.5], [-2.98, 1.76, 30.53], [-4.39, -0.87, 30.58], [-4.56, 4.24, 30.55], [-6.08, 1.89, 30.55], [-10.31, -0.79, 30.62], [-7.52, -1.03, 30.58], [-9.16, -3.38, 30.62], [-11.99, -0.05, 30.2], [-5.98, 0.05, 30.16], [-9.06, -1.76, 32.13], [-1.92, -0.06, 50.35], [-9.94, -3.53, 49.73], [-11.93, -0.05, 47.95], [-1.92, -0.06, 46.12], [-9.94, -3.53, 45.57], [-1.92, -0.06, 43.85], [-9.94, -3.53, 43.28], [-11.94, -0.06, 41.47], [-1.92, -0.06, 39.66], [-9.94, -3.53, 39.09], [-1.89, -0.06, 37.33], [-9.94, -3.52, 36.81], [-11.91, 0.01, 34.7], [-1.95, -0.19, 33.32], [-1.66, 1.41, 32.13], [-4.93, -1.8, 50.35], [-3.92, -0.06, 49.73], [-5.92, 3.42, 47.95], [-4.92, -1.79, 46.12], [-3.92, -0.06, 45.57], [-4.93, -1.79, 43.85], [-3.92, -0.06, 43.28], [-5.93, 3.41, 41.47], [-4.93, -1.79, 39.66], [-3.92, -0.06, 39.09], [-4.92, -1.8, 37.38], [-3.92, -0.06, 36.84], [-5.88, 3.38, 35.02], [-4.86, -1.85, 33.44], [-3.95, -0.22, 32.54], [-4.93, 1.67, 50.35], [-3.92, 3.41, 49.73], [-2.91, 1.68, 47.95], [-4.92, 1.68, 46.12], [-3.92, 3.41, 45.57], [-4.93, 1.68, 43.85], [-3.92, 3.41, 43.28], [-2.92, 1.68, 41.47], [-4.93, 1.68, 39.66], [-3.92, 3.41, 39.09], [-4.92, 1.68, 37.38], [-3.92, 3.41, 36.82], [-2.92, 1.66, 34.97], [-4.93, 1.56, 33.32], [-4.14, 3.29, 32.35], [-7.93, -3.53, 50.35], [-6.93, -1.8, 49.73], [-8.93, 1.68, 47.95], [-7.93, -3.53, 46.12], [-6.93, -1.79, 45.57], [-7.93, -3.53, 43.85], [-6.93, -1.79, 43.28], [-8.94, 1.68, 41.47], [-7.93, -3.53, 39.66], [-6.93, -1.79, 39.09], [-7.95, -3.55, 37.36], [-6.93, -1.8, 36.85], [-8.95, 1.71, 35.01], [-7.87, -3.1, 33.21], [-6.61, -1.57, 32.5], [-7.93, -0.06, 50.35], [-6.93, 1.67, 49.73], [-5.92, -0.05, 47.95], [-7.93, -0.06, 46.12], [-6.93, 1.68, 45.57], [-7.93, -0.06, 43.85], [-6.93, 1.68, 43.28], [-5.93, -0.06, 41.47], [-7.93, -0.06, 39.66], [-6.93, 1.68, 39.09], [-7.94, -0.06, 37.39], [-6.93, 1.66, 36.85], [-5.92, -0.05, 35.05], [-8.18, -0.1, 33.18], [-6.85, 1.8, 32.46], [-10.94, -1.8, 50.35], [-9.94, -0.06, 49.73], [-8.93, -1.79, 47.95], [-10.94, -1.79, 46.12], [-9.94, -0.06, 45.57], [-10.94, -1.79, 43.85], [-9.94, -0.06, 43.28], [-8.94, -1.79, 41.47], [-10.94, -1.79, 39.66], [-9.94, -0.06, 39.09], [-10.96, -1.77, 37.34], [-9.93, -0.05, 36.82], [-8.97, -1.76, 35.05], [-10.81, -2.01, 33.22], [-9.78, 0.77, 32.09]], "relaxed_positions_A": [[-3.06, 5.18, 7.25], [-6.09, 3.43, 8.46], [-8.98, -1.71, 8.39], [-10.67, -0.81, 8.51], [-4.39, 4.41, 8.55], [-9.04, -3.63, 8.51], [-4.62, -0.79, 8.64], [-7.41, -0.81, 8.64], [-6.0, 1.6, 8.64], [-9.02, 1.73, 8.72], [-3.0, 1.74, 8.72], [-7.51, 0.86, 9.71], [-10.52, 0.87, 9.72], [-6.01, -1.73, 9.71], [-1.51, 0.87, 9.73], [-4.52, 0.86, 9.72], [-3.01, 3.46, 9.73], [-3.01, 5.21, 10.84], [-6.01, -0.0, 10.85], [-7.41, -2.7, 10.91], [-7.63, 2.54, 10.92], [-9.05, 0.14, 10.91], [-4.38, 2.55, 10.92], [-1.63, 2.53, 10.91], [-2.98, 0.14, 10.92], [-6.02, 3.47, 11.58], [-9.01, -1.73, 11.59], [-9.02, 1.74, 12.18], [-3.01, 1.73, 12.19], [0.0, 0.0, 12.8], [-6.01, 0.0, 12.8], [-7.63, 0.94, 13.46], [-10.41, 0.94, 13.46], [-6.01, -1.87, 13.46], [-1.62, 0.94, 13.46], [-4.39, 0.94, 13.46], [-3.01, 3.34, 13.46], [-6.01, 3.47, 13.56], [-9.02, -1.74, 13.56], [-4.51, 2.6, 14.64], [-7.52, 2.6, 14.64], [-3.01, 0.0, 14.64], [-7.52, -2.6, 14.64], [-1.5, 2.6, 14.64], [-9.02, 0.0, 14.64], [-9.02, 1.74, 15.73], [-3.01, 1.74, 15.73], [-4.39, -0.94, 15.82], [-4.63, 4.27, 15.82], [-6.01, 1.87, 15.82], [-10.41, -0.94, 15.82], [-7.63, -0.94, 15.82], [-9.02, -3.34, 15.82], [0.0, 0.0, 16.48], [-6.01, 0.0, 16.48], [-6.01, 3.47, 17.1], [-9.02, -1.74, 17.1], [-9.02, 1.74, 17.71], [-3.01, 1.74, 17.71], [-4.63, 2.67, 18.37], [-7.4, 2.67, 18.37], [-3.01, -0.13, 18.37], [-7.63, -2.54, 18.37], [-10.41, -2.54, 18.37], [-9.02, -0.13, 18.37], [0.0, 0.0, 18.47], [-6.01, 0.0, 18.47], [-10.53, -0.87, 19.55], [-4.51, 4.34, 19.55], [-9.02, -3.47, 19.55], [-4.51, -0.87, 19.55], [-7.52, -0.87, 19.55], [-6.01, 1.74, 19.55], [-6.01, 3.47, 20.64], [-9.02, -1.74, 20.64], [-1.39, 0.8, 20.73], [-10.64, 0.8, 20.73], [-3.01, 3.61, 20.73], [-7.4, 0.8, 20.73], [-4.63, 0.8, 20.73], [-6.01, -1.6, 20.73], [-9.02, 1.74, 21.39], [-3.01, 1.74, 21.39], [0.0, 0.0, 22.01], [-6.01, 0.0, 22.01], [-6.01, 3.47, 22.62], [-9.02, -1.74, 22.62], [-10.64, -0.8, 23.28], [-4.39, 4.41, 23.28], [-9.02, -3.61, 23.28], [-4.63, -0.8, 23.28], [-7.4, -0.8, 23.28], [-6.01, 1.6, 23.28], [-9.02, 1.74, 23.38], [-3.01, 1.74, 23.38], [-7.52, 0.87, 24.46], [-10.53, 0.87, 24.46], [-6.01, -1.74, 24.46], [-1.5, 0.87, 24.46], [-4.51, 0.87, 24.46], [-3.01, 3.47, 24.46], [0.0, 0.0, 25.55], [-6.01, 0.0, 25.55], [-7.4, -2.67, 25.64], [-4.63, -2.67, 25.64], [-9.02, 0.13, 25.64], [-4.39, 2.54, 25.64], [-1.62, 2.54, 25.64], [-3.01, 0.13, 25.64], [-6.01, 3.47, 26.31], [-9.02, -1.74, 26.3], [-9.02, 1.73, 26.92], [-3.0, 1.73, 26.92], [-9.02, -5.21, 27.53], [-6.0, -0.02, 27.46], [-7.57, 0.97, 28.19], [-10.37, 0.87, 28.2], [-6.07, -1.88, 28.22], [-1.6, 0.98, 28.19], [-4.39, 0.88, 28.21], [-3.02, 3.34, 28.17], [-3.0, -1.72, 28.3], [-8.99, -1.76, 28.29], [-4.5, 2.61, 29.37], [-4.5, -2.56, 29.4], [-2.95, 0.0, 29.39], [-7.54, -2.68, 29.39], [-10.53, -2.56, 29.37], [-8.95, -0.02, 29.36], [-9.0, 1.71, 30.47], [-2.99, 1.76, 30.46], [-4.37, -0.85, 30.54], [-4.52, 4.24, 30.49], [-6.06, 1.92, 30.57], [-10.31, -0.82, 30.57], [-7.51, -1.04, 30.55], [-9.17, -3.38, 30.64], [-11.99, -0.09, 31.23], [-5.98, 0.07, 30.21], [-9.06, -1.75, 32.06], [-1.94, 0.0, 50.35], [-9.96, -3.47, 49.74], [-11.96, 0.01, 47.95], [-1.94, 0.01, 46.12], [-9.96, -3.47, 45.57], [-1.94, 0.01, 43.85], [-9.96, -3.47, 43.28], [-11.97, 0.01, 41.47], [-1.94, 0.01, 39.67], [-9.96, -3.47, 39.09], [-1.9, 0.01, 37.34], [-9.97, -3.45, 36.77], [-11.94, 0.09, 34.64], [-1.96, -0.08, 33.19], [-1.86, 1.64, 32.12], [-4.95, -1.73, 50.35], [-3.94, 0.0, 49.74], [-5.94, 3.48, 47.95], [-4.95, -1.73, 46.12], [-3.95, 0.01, 45.57], [-4.95, -1.73, 43.85], [-3.95, 0.01, 43.28], [-5.95, 3.48, 41.47], [-4.95, -1.73, 39.67], [-3.95, 0.01, 39.09], [-4.94, -1.73, 37.4], [-3.94, 0.01, 36.82], [-5.92, 3.46, 35.06], [-4.86, -1.82, 33.43], [-4.0, -0.17, 32.52], [-4.95, 1.74, 50.35], [-3.94, 3.48, 49.74], [-2.93, 1.75, 47.95], [-4.95, 1.74, 46.12], [-3.95, 3.48, 45.57], [-4.95, 1.74, 43.85], [-3.95, 3.48, 43.28], [-2.94, 1.74, 41.47], [-4.95, 1.74, 39.67], [-3.95, 3.48, 39.09], [-4.94, 1.74, 37.4], [-3.95, 3.47, 36.8], [-2.97, 1.75, 35.01], [-4.96, 1.58, 33.33], [-4.46, 3.28, 32.3], [-7.96, -3.47, 50.35], [-6.95, -1.73, 49.74], [-8.95, 1.75, 47.95], [-7.95, -3.47, 46.12], [-6.95, -1.73, 45.57], [-7.96, -3.47, 43.85], [-6.95, -1.73, 43.28], [-8.96, 1.74, 41.47], [-7.96, -3.47, 39.67], [-6.95, -1.73, 39.09], [-7.98, -3.49, 37.36], [-6.95, -1.74, 36.83], [-8.96, 1.76, 35.08], [-7.88, -3.09, 33.18], [-6.64, -1.53, 32.55], [-7.96, 0.0, 50.35], [-6.95, 1.74, 49.74], [-5.94, 0.01, 47.95], [-7.95, 0.01, 46.12], [-6.95, 1.74, 45.57], [-7.96, 0.01, 43.85], [-6.95, 1.74, 43.28], [-5.95, 0.01, 41.47], [-7.96, 0.01, 39.67], [-6.95, 1.74, 39.09], [-7.96, -0.0, 37.4], [-6.95, 1.73, 36.84], [-5.94, -0.0, 35.09], [-8.11, -0.05, 33.17], [-6.9, 1.77, 32.51], [-10.96, -1.73, 50.35], [-9.96, 0.0, 49.74], [-8.95, -1.72, 47.95], [-10.96, -1.73, 46.12], [-9.96, 0.01, 45.57], [-10.96, -1.73, 43.85], [-9.96, 0.01, 43.28], [-8.96, -1.73, 41.47], [-10.96, -1.73, 39.67], [-9.96, 0.01, 39.09], [-10.98, -1.7, 37.35], [-9.95, 0.02, 36.81], [-9.01, -1.69, 35.03], [-10.89, -1.75, 33.1], [-9.66, 0.82, 32.15]], "largest_force_eV_per_A": 0.048}, "notes_on_the_results": {"warnings": ["The slab of ZnRh₂O₄ carries a field, by which its levels are put 0.58 eV lower at the interface than in its middle. The values are less sure for that.", "Alone, the slab of ZnRh₂O₄ has states deep in its gap, as a face that isn't fully reconstructed does. Its bare levels, the dipole and the work may therefore be far from a real surface's, and so may the line-up where the crystals hardly bond.", "The joined cell has next to no gap in r²SCAN, so the offsets depend on how the states there are filled.", "The crystals have begun to react or mix, and the values include that. These atoms have lost at least half of their shortest bonds to their own crystal, and are bonded to the other: 1 N of SrMg₂N₂ (from Mg to Rh)."]}, "run_times": ["structure search with the learned potential PET-MAD and D3 (230 atoms): 503 s on 16 vCPUs (AMD EPYC).", "r²SCAN+rVV10 potentials and edges of a bulk crystal in our DFT code, 2 runs (5 to 14 atoms): 6 to 10 s each on 16 vCPUs (AMD EPYC).", "HSE06 band edges of a bulk crystal in our DFT code, 2 runs (5 to 14 atoms): 9 to 31 s each on 16 vCPUs (Intel Xeon).", "r²SCAN+rVV10 relaxation of a slab in our DFT code, 3 runs (90 to 230 atoms): 177 to 2,148 s each on 16 vCPUs (Intel Xeon).", "r²SCAN+rVV10 single point of a slab in our DFT code, 3 runs (90 to 230 atoms): 35 to 617 s each on 16 vCPUs (AMD EPYC, Intel Xeon)."]}